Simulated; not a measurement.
{"series": "Paramagnetic pairs with Y on a site of Zr in monoclinic ZrO₂, at the charge 0", "what_changes": "its partner (a small v is a vacancy)", "about": "These values are gathered from the members' own records, and the series may have further members that aren't given here. A pair of members is compared in the methods that have both. The methods disagree on it if two put it in opposite orders, each by more than any stated margin, and it's otherwise too close to tell if one is within that margin. Signs are counted likewise. A percentage is null where the mean size is within the margin. Agreement between methods doesn't show that they're right.", "quantities": [{"quantity": "the principal hyperfine coupling of ¹⁷O, for the shell and along the axis where it's largest in HSE06, in MHz", "methods_and_checks": ["These are calculated by DFT in VASP, in HSE06, a dielectric-dependent PBE0, r²SCAN and PBEsol, all at HSE06's static structure, with no spin–orbit coupling. Even in the hybrids, a small isotropic part can be off by tens of per cent or more for that reason, as each record's tests on radicals show. Each cell has one k-point. For the same spin density a coupling goes as 1/S. Against measured couplings, HSE06's median error in size was 7% for nuclei other than transition-metal guests' own, which passed our check, and 39% for those, which missed it: d³ and d⁵ ions were too small, and the d⁷ and d⁸ ions of Co, Ni and Cu too large."], "members": [{"member": "C_O, S = 1/2", "note": "on site 2 of O's 2 kinds (3 Zr at a mean 2.09 Å in the crystal); a small coupling of Zr is rough", "HSE06": -33.7, "DD-PBE0": -33.2, "r²SCAN": -43.4, "PBEsol": -28.9}, {"member": "Ge_Zr, S = 1/2", "note": "a small coupling of Zr is rough; perhaps not the lowest state", "HSE06": -235.0, "DD-PBE0": -227.0, "r²SCAN": -250.0, "PBEsol": -185.0}, {"member": "Hf_Zr, S = 1/2", "note": "a small coupling of Zr is rough", "HSE06": -285.0, "DD-PBE0": -273.0, "r²SCAN": -283.0, "PBEsol": -159.0}, {"member": "Mg_Zr, S = 1/2", "note": "a small coupling of Zr is rough", "HSE06": -207.0, "DD-PBE0": -198.0, "r²SCAN": -209.0, "PBEsol": -150.0}, {"member": "Si_Zr, S = 1/2", "note": "a small coupling of Zr is rough; perhaps not the lowest state", "HSE06": -235.0, "DD-PBE0": -227.0, "r²SCAN": -256.0, "PBEsol": -179.0}, {"member": "Ti_Zr, S = 1/2", "note": "a small coupling of Zr is rough; perhaps not the lowest state", "HSE06": -276.0, "DD-PBE0": -266.0, "r²SCAN": -292.0, "PBEsol": -195.0}, {"member": "v_O, S = 1/2", "note": "on site 2 of O's 2 kinds (3 Zr at a mean 2.09 Å in the crystal); a small coupling of Zr is rough; the PAW file's error in its metal's a is large", "HSE06": -11.5, "DD-PBE0": -11.4, "r²SCAN": -14.0, "PBEsol": -9.84}], "agreement": {"margin": 1.0, "all methods": {"on_each_member's_sign": {"agree": 7, "disagree": 0}, "on_each_pair's_order": {"agree": 17, "disagree": 4}}, "DD-PBE0 against HSE06": {"on_each_member's_sign": {"agree": 7, "disagree": 0}, "on_each_pair's_order": {"agree": 20, "disagree": 0, "too_close_to_tell": 1}, "mean_difference": 6.8, "mean_absolute_difference_as_percent_of_the_mean_size": 3.7, "mean_absolute_difference_in_changes_between_members_as_percent_of_their_mean_size": 4.2}, "r²SCAN against HSE06": {"on_each_member's_sign": {"agree": 7, "disagree": 0}, "on_each_pair's_order": {"agree": 19, "disagree": 1, "too_close_to_tell": 1}, "mean_difference": -9.17, "mean_absolute_difference_as_percent_of_the_mean_size": 5.3, "mean_absolute_difference_in_changes_between_members_as_percent_of_their_mean_size": 8.2}, "PBEsol against HSE06": {"on_each_member's_sign": {"agree": 7, "disagree": 0}, "on_each_pair's_order": {"agree": 17, "disagree": 3, "too_close_to_tell": 1}, "mean_difference": 53.8, "mean_absolute_difference_as_percent_of_the_mean_size": 29.3, "mean_absolute_difference_in_changes_between_members_as_percent_of_their_mean_size": 39.9}}}, {"quantity": "the principal hyperfine coupling of ⁹¹Zr, for the shell and along the axis where it's largest in HSE06, in MHz", "methods_and_checks": ["These are calculated by DFT in VASP, in HSE06, a dielectric-dependent PBE0, r²SCAN and PBEsol, all at HSE06's static structure, with no spin–orbit coupling. Even in the hybrids, a small isotropic part can be off by tens of per cent or more for that reason, as each record's tests on radicals show. Each cell has one k-point. For the same spin density a coupling goes as 1/S. Against measured couplings, HSE06's median error in size was 7% for nuclei other than transition-metal guests' own, which passed our check, and 39% for those, which missed it: d³ and d⁵ ions were too small, and the d⁷ and d⁸ ions of Co, Ni and Cu too large."], "members": [{"member": "C_O, S = 1/2", "note": "on site 2 of O's 2 kinds (3 Zr at a mean 2.09 Å in the crystal); a small coupling of Zr is rough", "HSE06": -20.2, "DD-PBE0": -20.6, "r²SCAN": -18.5, "PBEsol": -22.9}, {"member": "Ge_Zr, S = 1/2", "note": "a small coupling of Zr is rough; perhaps not the lowest state", "HSE06": 16.2, "DD-PBE0": 14.4, "r²SCAN": 12.2, "PBEsol": 9.38}, {"member": "Hf_Zr, S = 1/2", "note": "a small coupling of Zr is rough", "HSE06": 11.8, "DD-PBE0": 11.2, "r²SCAN": 10.9, "PBEsol": 7.69}, {"member": "Mg_Zr, S = 1/2", "note": "a small coupling of Zr is rough", "HSE06": 4.52, "DD-PBE0": 4.4, "r²SCAN": 4.88, "PBEsol": 4.53}, {"member": "Si_Zr, S = 1/2", "note": "a small coupling of Zr is rough; perhaps not the lowest state", "HSE06": -38.3, "DD-PBE0": -38.7, "r²SCAN": -37.0, "PBEsol": -36.4}, {"member": "Ti_Zr, S = 1/2", "note": "a small coupling of Zr is rough; perhaps not the lowest state", "HSE06": 12.8, "DD-PBE0": 11.7, "r²SCAN": 10.5, "PBEsol": 9.1}, {"member": "v_O, S = 1/2", "note": "on site 2 of O's 2 kinds (3 Zr at a mean 2.09 Å in the crystal); a small coupling of Zr is rough; the PAW file's error in its metal's a is large", "HSE06": -117.0, "DD-PBE0": -113.0, "r²SCAN": -114.0, "PBEsol": -115.0}], "agreement": {"margin": 1.0, "all methods": {"on_each_member's_sign": {"agree": 7, "disagree": 0}, "on_each_pair's_order": {"agree": 19, "disagree": 0, "too_close_to_tell": 2}}, "DD-PBE0 against HSE06": {"on_each_member's_sign": {"agree": 7, "disagree": 0}, "on_each_pair's_order": {"agree": 20, "disagree": 0, "too_close_to_tell": 1}, "mean_difference": -0.06, "mean_absolute_difference_as_percent_of_the_mean_size": 3.8, "mean_absolute_difference_in_changes_between_members_as_percent_of_their_mean_size": 3.7}, "r²SCAN against HSE06": {"on_each_member's_sign": {"agree": 7, "disagree": 0}, "on_each_pair's_order": {"agree": 20, "disagree": 0, "too_close_to_tell": 1}, "mean_difference": -0.12, "mean_absolute_difference_as_percent_of_the_mean_size": 6.1, "mean_absolute_difference_in_changes_between_members_as_percent_of_their_mean_size": 5.8}, "PBEsol against HSE06": {"on_each_member's_sign": {"agree": 7, "disagree": 0}, "on_each_pair's_order": {"agree": 19, "disagree": 0, "too_close_to_tell": 2}, "mean_difference": -1.92, "mean_absolute_difference_as_percent_of_the_mean_size": 9.6, "mean_absolute_difference_in_changes_between_members_as_percent_of_their_mean_size": 7.9}}}]}